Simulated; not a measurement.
{"material": "Ia-3 Gd₂O₃(110) on Fd-3m Si(110)", "family": "junctions of semiconductors and insulators", "design": {"substrate": "Si", "film": "Gd2O3", "fit": 1}, "method": "One abrupt interface between two stoichiometric slabs in vacuum, at 0 K, with the film strained to the substrate. Indices are on the axes of each space group's standard setting. Each crystal was relaxed beforehand in r²SCAN+rVV10 in VASP. The learned potential PET-MAD ranked its faces and endings, and with D3 chose the arrangement, and but for magnetic metals and some other magnets set the film's thinning and inner displacements and each slab's far face, which DFT holds as they are. r²SCAN+rVV10 in our DFT code (PAW, 480 eV, dipole correction) relaxed up to 6 Å on each side of the interface, and the same atoms of each slab alone, for up to three pairs of endings. The values are those of the pair with the highest work of separation less the cost of its two cuts, which is the potential's less what the bare slabs gain in DFT. Band edges are those of the unstrained bulk crystals in HSE06, plus any spin–orbit shift from r²SCAN in VASP, lined up by the atoms' potentials in each slab's middle, and followed to the interface along any field there.", "check_against_measurements": {"summary": "The valence offsets were compared with published measurements on 103 pairs, whatever face was measured, and the conduction offsets on 40, many of them derived from measured gaps. They were 0.91 and 0.93 eV off (root mean square). Half of the valence offsets were within 0.38 eV, but 19 missed by over 1 eV, and the worst by 3.9 eV. Sorted afterwards, those with a face that is said to be made neutral by a partly filled plane, or with a warning of a field, did no better than predicting no change, and those with a gap of over 6 eV were about 1.2 eV off. The work and the dipole are unchecked. About a fifth of the library was added after this comparison: most of its magnets, ordered alloys and semimetals, every crystal of over 24 atoms, and those with Pr, Nd or a noble gas.", "properties": {"valence offset": {"bar": "missed, with a mean error in a change of 0.92 eV, against a bar of 0.35 and 1.76 for predicting no change", "least_change_taken_as_resolved": "0.95 eV"}, "conduction offset": {"bar": "missed, with a mean error in a change of 0.70 eV, against a bar of 0.35 and 1.42 for predicting no change", "least_change_taken_as_resolved": "0.95 eV"}}}, "warnings": ["The 4f electrons of Gd are held in the core, as for a trivalent atom, by pslibrary's PAW files with an added f projector that was set by agreement with VASP.", "Only those faces of Gd₂O₃ that have small cells were tried, so it may have one of lower energy.", "Nothing tests whether the two crystals would react, or whether this interface could be grown. Other faces, endings or oxygen contents can give very different values."], "caution": "Some of these results are doubtful; see the notes after them.", "substrate": {"formula": "Si", "space_group": "Fd-3m", "lattice_lengths_A": [5.431, 5.431, 5.431], "face": "(110)", "cells_in_the_ending": 1, "outer_planes_before_relaxing": "Si₂, Si₂ at 1.9 Å", "hse06_gap_eV": 1.12, "r2scan_rvv10_gap_without_spin_orbit_coupling_eV": 0.72, "spin_orbit_coupling_included": false, "bare_ionisation_energy_eV": 5.53, "bare_electron_affinity_eV": 4.42}, "film": {"formula": "Gd2O3", "space_group": "Ia-3", "lattice_lengths_A": [10.717, 10.717, 10.717], "face": "(110)", "cells_in_the_ending": 1, "outer_planes_before_relaxing": "Gd₃O₃, GdO₃ at 0.4 Å, GdO₃ at 1.9 Å, Gd₃O₂ at 2.2 Å", "note": "The lattice lengths are the unstrained crystal's, and the bare levels the strained film's.", "hse06_gap_eV": 5.39, "r2scan_rvv10_gap_without_spin_orbit_coupling_eV": 4.34, "spin_orbit_coupling_included": true, "bare_ionisation_energy_eV": 5.73, "bare_electron_affinity_eV": 0.33}, "fit": "1 cell of Gd₂O₃(110) on 4 of Si(110), with [1-11] along [1-1-1], in 83.4 Å² and 204 atoms; the film is strained by +1.4% and +1.4% in the plane and −0.9% along its normal", "values": {"valence_offset_eV": -3.58, "conduction_offset_eV": 0.69, "work_of_separation_J_per_m2": 2.07, "shortest_distance_across_A": 1.7, "interface_dipole_eV": -3.39, "alignment": "straddling (type I), with the lower conduction edge in Si and the higher valence edge in Si"}, "standard_errors": {"work_of_separation_J_per_m2": 0.03, "valence_offset_eV": 0.31, "conduction_offset_eV": 0.31, "interface_dipole_eV": 0.41, "shortest_distance_across_A": 0.01}, "definitions": {"valence_offset_eV": "The film's valence edge less the substrate's.", "conduction_offset_eV": "The film's conduction edge less the substrate's.", "work_of_separation_J_per_m2": "The energy to part the interface into two relaxed slabs, with the film still strained.", "shortest_distance_across_A": "The shortest distance between an atom of the substrate and one of the film.", "interface_dipole_eV": "How far joining raises the film's levels against the substrate's, from where a common vacuum level puts them.", "standard_errors": "Rough allowances for tied endings, a field in a slab, charge in r²SCAN's bands or a semimetal's gap on the k-mesh. They aren't statistical, and leave out the method's own error."}, "search": ["the learned potential PET-MAD, with D3's dispersion, relaxed 32 placings of 2 pairs of endings, and has a work of separation of 2.10 J/m² for this one", "Si ends, before relaxing and in one cell of its face, in Si₂, Si₂ at 1.9 Å", "Gd₂O₃ ends, before relaxing and in one cell of its face, in Gd₃O₃, GdO₃ at 0.4 Å, GdO₃ at 1.9 Å, Gd₃O₂ at 2.2 Å", "the potential has no spin, and was given Y in place of Gd"], "other_endings": ["in the same DFT with Gd₂O₃ ending in GdO₃, Gd₃O₂ at 0.4 Å, O at 0.6 Å, Gd₃O₃ at 2.1 Å, which ranks 0.06 J/m² behind: valence offset −2.97 eV, conduction offset +1.31 eV, dipole −2.57 eV and work of separation 2.00 J/m² (its joined cell's furthest atom, of O, moved 0.52 Å; less sure, for next to no gap in the joined cell and states deep in a bare slab's gap)", "another pair of endings ties with the first, in this ranking or in the potential's alone, so its values could have come first"], "bonding": "shortest distance across 1.70 Å (O–Si, the film's atom first); contacts within 1.17 times their covalent radii and 0.7 Å of both atoms' shortest: O–Si 4.8 per nm² at 1.70–1.77 Å, Gd–Si 6.0 per nm² at 2.85–3.47 Å", "structure": {"cell_A": [[7.681, 5.431, 0.0], [-7.681, 5.431, 0.0], [0.0, 0.0, 56.0]], "symbols": "Si Si Si Si Si Si Si Si Si Si Si Si Si Si Si Si Si Si Si Si Si Si Si Si H H Si Si Si Si Si Si Si Si Si Si Si Si Si Si Si Si Si Si Si Si Si Si Si Si H H Si Si Si Si Si Si Si Si Si Si Si Si Si Si Si Si Si Si Si Si Si Si Si Si H H Si Si Si Si Si Si Si Si Si Si Si Si Si Si Si Si Si Si Si Si Si Si Si Si H H O Gd O O Gd Gd O O Gd O Gd O O O Gd Gd O O O Gd O Gd O O Gd Gd O O Gd O Gd O O O Gd Gd O O O Gd O Gd O O Gd Gd O O Gd O Gd O O O Gd Gd O O O Gd O Gd O O Gd Gd O O Gd O Gd O O O Gd Gd O O O Gd O Gd O O Gd Gd O O Gd O Gd O O O Gd Gd O O O Gd", "substrate_atoms": 104, "positions_from_the_learned_potential_A": [[-3.83, 6.79, 8.7], [-1.91, 5.45, 8.69], [-1.91, 9.51, 10.59], [3.85, 2.72, 10.6], [-3.84, 6.79, 12.51], [-1.92, 5.44, 12.51], [-1.92, 9.5, 14.42], [-3.84, 8.15, 14.42], [-3.84, 6.79, 16.34], [-1.92, 5.43, 16.34], [5.76, 4.07, 18.26], [3.84, 2.72, 18.26], [-3.84, 6.79, 20.18], [-1.92, 5.43, 20.18], [-1.92, 9.5, 22.1], [-3.84, 8.15, 22.1], [-3.84, 6.79, 24.02], [-1.92, 5.43, 24.02], [5.77, 4.09, 25.99], [3.83, 2.74, 25.9], [-3.88, 6.8, 27.77], [-1.96, 5.47, 27.83], [-1.92, 9.24, 29.81], [-3.86, 8.01, 29.71], [-3.83, 7.65, 7.48], [-1.91, 4.58, 7.48], [0.01, 1.35, 8.7], [-5.75, 5.45, 8.69], [1.93, 4.08, 10.59], [0.01, 2.72, 10.6], [0.0, 1.36, 12.51], [-5.76, 5.44, 12.51], [1.92, 4.07, 14.42], [-0.0, 2.72, 14.42], [-0.0, 1.36, 16.34], [-5.76, 5.43, 16.34], [1.92, 4.07, 18.26], [-0.0, 2.72, 18.26], [0.0, 1.36, 20.18], [-5.76, 5.43, 20.18], [1.92, 4.07, 22.1], [0.0, 2.72, 22.1], [0.0, 1.36, 24.02], [-5.76, 5.43, 24.02], [1.91, 4.08, 25.97], [-0.01, 2.71, 25.94], [-0.01, 1.42, 27.89], [-5.79, 5.44, 27.91], [1.98, 4.01, 29.82], [-0.05, 2.8, 29.79], [0.01, 2.22, 7.48], [-5.75, 4.58, 7.48], [0.01, 6.79, 8.7], [1.93, 5.45, 8.69], [-5.75, 4.08, 10.59], [0.01, 8.15, 10.6], [0.0, 6.79, 12.51], [1.92, 5.44, 12.51], [1.92, 9.5, 14.42], [-0.0, 8.15, 14.42], [0.0, 6.79, 16.34], [1.92, 5.43, 16.34], [-5.76, 4.07, 18.26], [-0.0, 8.15, 18.26], [0.0, 6.79, 20.18], [1.92, 5.43, 20.18], [1.92, 9.5, 22.1], [0.0, 8.15, 22.1], [0.0, 6.79, 24.02], [1.92, 5.43, 24.02], [-5.77, 4.08, 25.97], [-0.0, 8.15, 25.91], [0.0, 6.76, 27.78], [1.94, 5.43, 27.9], [1.91, 9.32, 29.74], [0.02, 7.96, 29.74], [0.01, 7.65, 7.48], [1.93, 4.58, 7.48], [3.85, 6.79, 8.7], [5.77, 5.45, 8.69], [-1.91, 4.08, 10.59], [-3.83, 2.72, 10.6], [3.84, 6.79, 12.51], [5.76, 5.44, 12.51], [-1.92, 4.07, 14.42], [3.84, 8.15, 14.42], [3.84, 6.79, 16.34], [5.76, 5.43, 16.34], [-1.92, 4.07, 18.26], [-3.84, 2.72, 18.26], [3.84, 6.79, 20.18], [5.76, 5.43, 20.18], [-1.92, 4.07, 22.1], [-3.84, 2.72, 22.1], [3.84, 6.79, 24.02], [5.76, 5.43, 24.02], [-1.92, 4.07, 25.95], [-3.84, 2.72, 25.92], [3.87, 6.76, 27.8], [5.79, 5.41, 27.97], [-2.01, 4.1, 29.74], [3.86, 8.08, 29.69], [3.85, 7.65, 7.48], [5.77, 4.58, 7.48], [-4.06, 4.77, 48.52], [-1.62, 8.83, 48.31], [0.01, 10.28, 48.45], [-0.22, 4.12, 48.28], [1.87, 8.93, 48.15], [1.84, 3.44, 48.13], [-3.75, 8.01, 48.22], [3.55, 7.47, 47.94], [-2.36, 3.5, 47.99], [-0.03, 7.49, 47.92], [-4.13, 6.21, 46.85], [2.09, 4.95, 46.65], [5.61, 4.54, 46.57], [1.54, 2.03, 46.57], [-0.1, 0.4, 46.47], [-0.1, 5.74, 46.57], [-1.7, 2.0, 46.35], [-5.77, 4.59, 46.26], [-2.26, 4.96, 46.32], [4.01, 6.19, 46.26], [-0.2, 7.41, 44.94], [2.12, 3.45, 44.81], [-3.75, 7.37, 44.87], [3.59, 7.79, 44.68], [-2.0, 3.42, 44.61], [-2.0, 8.85, 44.59], [0.08, 4.48, 44.54], [-0.26, 10.33, 44.37], [1.56, 8.82, 44.39], [3.83, 4.83, 44.29], [-0.34, 6.13, 43.02], [-1.76, 1.87, 42.96], [1.77, 2.31, 42.95], [-2.32, 4.81, 42.85], [-3.93, 6.46, 42.79], [3.75, 6.49, 42.79], [-5.53, 4.82, 42.73], [-1.94, 7.76, 42.63], [1.58, 7.32, 42.62], [0.18, 0.7, 42.56], [3.65, 4.83, 41.23], [-1.74, 3.4, 41.14], [0.09, 4.92, 41.14], [-0.24, 9.92, 41.0], [1.84, 3.41, 40.91], [1.84, 8.85, 40.91], [3.91, 7.77, 40.82], [-4.09, 7.33, 40.68], [-2.26, 8.86, 40.68], [0.03, 2.0, 40.6], [3.5, 6.13, 39.27], [-5.59, 4.94, 39.2], [-2.06, 4.5, 39.19], [1.53, 7.44, 39.1], [-0.08, 5.79, 39.04], [-0.07, 0.34, 39.03], [-1.68, 7.44, 38.97], [1.91, 4.51, 38.88], [5.44, 4.96, 38.87], [-3.66, 6.12, 38.8], [-0.18, 2.01, 37.47], [2.1, 8.86, 37.39], [3.92, 7.34, 37.38], [-4.08, 7.77, 37.25], [-2.0, 8.84, 37.16], [-2.0, 3.41, 37.16], [0.08, 9.92, 37.06], [-0.24, 4.92, 36.93], [1.58, 3.4, 36.93], [-3.82, 4.82, 36.84], [-0.33, 0.69, 35.53], [-1.73, 7.32, 35.45], [1.74, 7.75, 35.46], [5.37, 4.8, 35.32], [3.77, 6.43, 35.38], [-3.91, 6.48, 35.36], [2.16, 4.82, 35.23], [-1.96, 2.33, 35.19], [1.62, 1.88, 35.19], [0.21, 6.12, 35.13], [-3.98, 4.78, 33.72], [-1.68, 8.77, 33.69], [0.11, 10.2, 33.7], [-0.2, 4.46, 33.51], [1.84, 8.78, 33.45], [1.87, 3.32, 33.5], [-3.69, 7.82, 33.41], [3.44, 7.23, 33.29], [-2.21, 3.36, 33.29], [0.04, 7.33, 33.15], [-4.18, 6.15, 31.94], [2.07, 4.82, 31.39], [5.74, 4.44, 31.41], [1.6, 1.62, 32.3], [-0.02, 0.44, 31.68], [-0.03, 5.73, 31.68], [-1.73, 1.52, 32.36], [-5.75, 4.55, 31.3], [-2.12, 4.93, 31.27], [4.12, 6.05, 31.65]], "relaxed_positions_A": [[-3.83, 6.79, 8.7], [-1.91, 5.45, 8.69], [-1.91, 9.51, 10.59], [3.85, 2.72, 10.6], [-3.84, 6.79, 12.51], [-1.92, 5.44, 12.51], [-1.92, 9.5, 14.42], [-3.84, 8.15, 14.42], [-3.84, 6.79, 16.34], [-1.92, 5.43, 16.34], [5.76, 4.07, 18.26], [3.84, 2.72, 18.26], [-3.84, 6.79, 20.18], [-1.92, 5.43, 20.18], [-1.92, 9.5, 22.1], [-3.84, 8.15, 22.1], [-3.84, 6.79, 24.02], [-1.92, 5.43, 24.02], [5.78, 4.09, 25.99], [3.84, 2.75, 25.9], [-3.88, 6.79, 27.75], [-1.95, 5.48, 27.84], [-1.91, 9.22, 29.81], [-3.86, 8.01, 29.71], [-3.83, 7.65, 7.48], [-1.91, 4.58, 7.48], [0.01, 1.35, 8.7], [-5.75, 5.45, 8.69], [1.93, 4.08, 10.59], [0.01, 2.72, 10.6], [0.0, 1.36, 12.51], [-5.76, 5.44, 12.51], [1.92, 4.07, 14.42], [0.0, 2.72, 14.42], [0.0, 1.36, 16.34], [-5.76, 5.43, 16.34], [1.92, 4.07, 18.26], [0.0, 2.72, 18.26], [0.0, 1.36, 20.18], [-5.76, 5.43, 20.18], [1.92, 4.07, 22.1], [0.0, 2.72, 22.1], [0.0, 1.36, 24.02], [-5.76, 5.43, 24.02], [1.92, 4.08, 25.97], [0.0, 2.71, 25.94], [-0.01, 1.42, 27.91], [-5.79, 5.45, 27.93], [1.97, 4.0, 29.81], [-0.05, 2.79, 29.83], [0.01, 2.22, 7.48], [-5.75, 4.58, 7.48], [0.01, 6.79, 8.7], [1.93, 5.45, 8.69], [-5.75, 4.08, 10.59], [0.01, 8.15, 10.6], [0.0, 6.79, 12.51], [1.92, 5.44, 12.51], [1.92, 9.5, 14.42], [0.0, 8.15, 14.42], [0.0, 6.79, 16.34], [1.92, 5.43, 16.34], [-5.76, 4.07, 18.26], [0.0, 8.15, 18.26], [0.0, 6.79, 20.18], [1.92, 5.43, 20.18], [1.92, 9.5, 22.1], [0.0, 8.15, 22.1], [0.0, 6.79, 24.02], [1.92, 5.43, 24.02], [-5.77, 4.09, 25.98], [0.0, 8.16, 25.9], [0.02, 6.77, 27.77], [1.94, 5.43, 27.92], [1.94, 9.32, 29.75], [0.05, 7.98, 29.73], [0.01, 7.65, 7.48], [1.93, 4.58, 7.48], [3.85, 6.79, 8.7], [5.77, 5.45, 8.69], [-1.91, 4.08, 10.59], [-3.83, 2.72, 10.6], [3.84, 6.79, 12.51], [5.76, 5.44, 12.51], [-1.92, 4.07, 14.42], [3.84, 8.15, 14.42], [3.84, 6.79, 16.34], [5.76, 5.43, 16.34], [-1.92, 4.07, 18.26], [-3.84, 2.72, 18.26], [3.84, 6.79, 20.18], [5.76, 5.43, 20.18], [-1.92, 4.07, 22.1], [-3.84, 2.72, 22.1], [3.84, 6.79, 24.02], [5.76, 5.43, 24.02], [-1.92, 4.07, 25.95], [-3.84, 2.72, 25.92], [3.88, 6.75, 27.8], [5.8, 5.41, 28.0], [-2.0, 4.11, 29.73], [3.89, 8.08, 29.69], [3.85, 7.65, 7.48], [5.77, 4.58, 7.48], [-4.07, 4.79, 48.61], [-1.63, 8.84, 48.4], [-0.0, 10.29, 48.54], [-0.24, 4.13, 48.37], [1.86, 8.95, 48.24], [1.83, 3.46, 48.23], [-3.76, 8.03, 48.32], [3.53, 7.48, 48.04], [-2.37, 3.51, 48.08], [-0.04, 7.5, 48.01], [-4.15, 6.22, 46.94], [2.07, 4.96, 46.74], [5.6, 4.55, 46.66], [1.53, 2.05, 46.66], [-0.11, 0.41, 46.56], [-0.11, 5.76, 46.66], [-1.72, 2.02, 46.44], [-5.78, 4.6, 46.35], [-2.27, 4.98, 46.41], [4.0, 6.2, 46.35], [-0.22, 7.43, 45.03], [2.11, 3.46, 44.9], [-3.76, 7.38, 44.96], [3.58, 7.81, 44.78], [-2.01, 3.43, 44.7], [-2.02, 8.86, 44.68], [0.07, 4.5, 44.64], [-0.28, 10.35, 44.46], [1.55, 8.84, 44.48], [3.82, 4.84, 44.38], [-0.36, 6.15, 43.11], [-1.77, 1.88, 43.05], [1.76, 2.33, 43.04], [-2.33, 4.82, 42.94], [-3.94, 6.48, 42.88], [3.74, 6.5, 42.88], [-5.54, 4.83, 42.82], [-1.95, 7.77, 42.72], [1.57, 7.33, 42.71], [0.17, 0.71, 42.65], [3.64, 4.84, 41.32], [-1.75, 3.41, 41.24], [0.08, 4.94, 41.23], [-0.25, 9.93, 41.09], [1.83, 3.43, 41.0], [1.83, 8.86, 41.0], [3.9, 7.79, 40.91], [-4.1, 7.35, 40.77], [-2.28, 8.88, 40.77], [0.02, 2.01, 40.69], [3.49, 6.15, 39.36], [-5.6, 4.96, 39.29], [-2.08, 4.51, 39.28], [1.51, 7.46, 39.19], [-0.09, 5.81, 39.13], [-0.09, 0.36, 39.12], [-1.69, 7.46, 39.06], [1.89, 4.53, 38.97], [5.42, 4.97, 38.96], [-3.67, 6.14, 38.89], [-0.2, 2.02, 37.56], [2.09, 8.87, 37.48], [3.91, 7.35, 37.47], [-4.09, 7.78, 37.34], [-2.01, 8.86, 37.25], [-2.01, 3.43, 37.25], [0.06, 9.94, 37.15], [-0.26, 4.93, 37.02], [1.56, 3.42, 37.02], [-3.83, 4.83, 36.93], [-0.35, 0.7, 35.53], [-1.75, 7.33, 35.52], [1.74, 7.77, 35.52], [5.36, 4.81, 35.4], [3.75, 6.45, 35.4], [-3.92, 6.49, 35.39], [2.15, 4.82, 35.33], [-1.97, 2.36, 35.25], [1.62, 1.9, 35.25], [0.19, 6.12, 35.16], [-3.96, 4.76, 33.77], [-1.7, 8.8, 33.7], [0.12, 10.21, 33.74], [-0.2, 4.49, 33.55], [1.84, 8.8, 33.46], [1.87, 3.35, 33.51], [-3.71, 7.82, 33.44], [3.41, 7.18, 33.29], [-2.19, 3.33, 33.26], [0.01, 7.34, 33.17], [-4.16, 6.15, 31.94], [2.04, 4.79, 31.39], [5.74, 4.38, 31.43], [1.59, 1.58, 32.38], [-0.03, 0.41, 31.61], [-0.04, 5.75, 31.65], [-1.74, 1.37, 32.52], [-5.72, 4.54, 31.33], [-2.12, 4.93, 31.26], [4.1, 5.99, 31.62]], "largest_force_eV_per_A": 0.044}, "notes_on_the_results": {"known_limit": "Where our DFT code holds a lanthanide's 4f shell in the core, it uses pslibrary's PAW files with an added f projector. That projector was set by agreement with VASP, so a repeat in VASP isn't wholly independent. Our DFT code often warns that a k-mesh, which is shifted off Γ, lacks the crystal's symmetry. For 107 bulk crystals with that warning, the HSE06 gaps were within 0.1 eV of VASP's. Its effect on the slabs is untested. A slab of diamond, Si, Ge or a Si–Ge alloy has its far face, away from the interface, capped with hydrogen, which the counts of atoms include.", "warnings": ["Alone, the slab of Si has states deep in its gap, as a face that isn't fully reconstructed does. Its bare levels, the dipole and the work may therefore be far from a real surface's."]}, "run_times": ["structure search with the learned potential PET-MAD and D3 (204 atoms): 362 s on 16 vCPUs (Intel Xeon).", "r²SCAN+rVV10 potentials and edges of a bulk crystal in our DFT code (2 atoms): 5 s on 16 vCPUs (Intel Xeon).", "HSE06 band edges of a bulk crystal in our DFT code (2 atoms): 6 s on 16 vCPUs (Intel Xeon).", "r²SCAN+rVV10 potentials and edges of a bulk crystal in our DFT code (40 atoms): 15 s on 16 vCPUs (AMD EPYC).", "HSE06 band edges of a bulk crystal in our DFT code (40 atoms): 206 s on 60 vCPUs (AMD EPYC).", "r²SCAN+rVV10 relaxation of a slab in our DFT code, 5 runs (100 to 204 atoms): 239 to 3,623 s each on 16 vCPUs (AMD EPYC, Intel Xeon).", "r²SCAN+rVV10 single point of a slab in our DFT code, 2 runs (204 atoms): 806 to 2,303 s each on 60 vCPUs (AMD EPYC, Intel Xeon).", "r²SCAN+rVV10 relaxation of a slab in our DFT code (104 atoms): 97 s on 16 vCPUs (AMD EPYC).", "r²SCAN+rVV10 single point of a slab in our DFT code (104 atoms): 62 s on 16 vCPUs (AMD EPYC).", "r²SCAN+rVV10 single point of a slab in our DFT code, 2 runs (100 atoms): 217 to 368 s each on 16 vCPUs (AMD EPYC)."]}